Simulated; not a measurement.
{"property": "segregation of a dopant, solute or vacancy to a planar fault", "host": "AlP", "host_structure": "zinc-blende", "fault": "intrinsic stacking fault on (1 1 1)", "guest": "N on a site of P, neutral", "series": ["Guests on sites of P at the intrinsic stacking fault on (1 1 1) in zinc-blende AlP"], "definition": "A segregation energy is that of the cell with the guest at a site, less that with it at the reference, 12.2 Å from the fault's middle. A negative one means that the fault binds the guest. The record is for this charge alone, which needn't be the stable one.", "method": "r²SCAN in VASP 6.6.1, with plane waves and PAW, in a fixed periodic cell of 192 sites, in which the faults lie 25 Å apart and the guest 13.4 Å from its images. The learned potential PET-MAD, which knows no charge, relaxed 24 starts, with the guest or its neighbours pushed off each site. r²SCAN relaxed every atom, from each ideal site, shaken and without symmetry. It took the PAW files P, Al and N, and our own optimiser moved the atoms. Any Bader charges are critic2's, on VASP's grid, and any moments are within the PAW spheres. The plane waves had a cutoff of 500 eV, with Gaussian smearing of 0.01 eV, and energies are taken to zero width. The k-mesh was 2×2×1, shifted off Γ. Each final structure was run with and without spin, unless it had closed shells and a gap of over 0.4 eV, and the lower state kept. HSE06 and PBEsol repeated the main sites as single points on r²SCAN's structures, at 500 and 500 eV. The structures were scaled by 1.000 for PBEsol, which brings the pure host to that functional's own volume. HSE06 began from r²SCAN's spin, at the one k-point (¼, ¼, ¼) and with a coarser grid for the orbitals, and its energies add r²SCAN's change from those to its own mesh and grid. There is no spin–orbit coupling, and no vibration or temperature. Neighbours are listed out to 2.89 Å, or to 1.22 times the nearest one's distance if that is more. The clean fault's and the perfect crystal's values are from smaller cells, with their own meshes and cutoffs.", "known_errors": "No segregation energy has been checked against a measurement. Wider or longer cells moved ten guests' energies by 0.003 eV (3%) on average, and at most by 0.019. A search with about three times the starts, and harder shakes, changed one of 32 cases drawn at random by over 0.01 eV: an interstitial H, by 0.08. None of those guests had a lone pair. Any checks and tests that are quoted were made in another program, our DFT code, on like cells. On 33 cases in semiconductors, the two programs' segregation energies differed on average by 0.005 eV (2%) in r²SCAN and 0.004 (2%) in HSE06, and at most by 0.04 of 1.5 eV.", "segregation_energy_on_the_site_nearest_the_fault's_middle_eV": {"r2SCAN": 0.002, "HSE06": -0.01, "PBEsol": -0.007}, "agreement": "Every method is within 0.01 of zero.", "lowest_site_near_the_fault": {"height_ang": 2.77, "segregation_energy_eV": {"r2SCAN": -0.011, "HSE06": -0.022, "PBEsol": -0.02}}, "sites": [{"height_ang": -0.4, "segregation_energy_eV": {"r2SCAN": 0.002, "HSE06": -0.01, "PBEsol": -0.007}, "r2SCAN": {"without_the_guest": {"stacking": "hexagonal", "neighbours_ang": "3 Al at 2.371, 1 Al at 2.377"}, "neighbours_ang": "4 Al at 2.011", "move_off_the_site_ang": 0.0, "bader_charge_e": -2.4, "gap_on_a_mesh_that_misses_the_band_edges_eV": 2.23}}, {"height_ang": 2.77, "segregation_energy_eV": {"r2SCAN": -0.011, "HSE06": -0.022, "PBEsol": -0.02}, "r2SCAN": {"without_the_guest": {"stacking": "hexagonal", "neighbours_ang": "3 Al at 2.369, 1 Al at 2.377"}, "neighbours_ang": "3 Al at 2.011, 1 Al at 2.013", "move_off_the_site_ang": 0.0, "bader_charge_e": -2.4, "gap_on_a_mesh_that_misses_the_band_edges_eV": 2.23}}, {"height_ang": -3.57, "segregation_energy_eV": {"r2SCAN": 0.016}, "r2SCAN": {"without_the_guest": {"stacking": "cubic", "neighbours_ang": "4 Al at 2.371"}, "neighbours_ang": "1 Al at 2.009, 3 Al at 2.014", "move_off_the_site_ang": 0.01, "bader_charge_e": -2.4, "gap_on_a_mesh_that_misses_the_band_edges_eV": 2.23}}, {"height_ang": 5.93, "segregation_energy_eV": {"r2SCAN": 0.003}, "r2SCAN": {"without_the_guest": {"stacking": "cubic", "neighbours_ang": "4 Al at 2.369"}, "neighbours_ang": "1 Al at 2.007, 3 Al at 2.014", "move_off_the_site_ang": 0.0, "bader_charge_e": -2.4, "gap_on_a_mesh_that_misses_the_band_edges_eV": 2.22}}, {"height_ang": -9.89, "segregation_energy_eV": {"r2SCAN": 0.001}, "r2SCAN": {"without_the_guest": {"stacking": "cubic", "neighbours_ang": "4 Al at 2.369"}, "neighbours_ang": "1 Al at 2.008, 3 Al at 2.013", "move_off_the_site_ang": 0.0, "bader_charge_e": -2.4, "gap_on_a_mesh_that_misses_the_band_edges_eV": 2.19}}, {"height_ang": 12.25, "role": "the reference", "stands_at_eV": 0.0, "r2SCAN": {"without_the_guest": {"stacking": "cubic", "neighbours_ang": "4 Al at 2.369"}, "neighbours_ang": "1 Al at 2.008, 3 Al at 2.013", "move_off_the_site_ang": 0.0, "bader_charge_e": -2.4, "gap_on_a_mesh_that_misses_the_band_edges_eV": 2.19}}], "change_in_the_fault's_energy_for_each_percent_of_those_sites_mJ_per_m2": {"about": "It's an estimate for dilute guests spread at random, with no segregation. One part sums the energies on the 4 atomic planes of P nearest the fault, and is uncertain by about 0.2, from the reference alone. The other is from the fault's own stress, as each per cent changes the lattice by −0.219%, taken as alike along all axes.", "r2SCAN": -0.9, "its_parts": {"from_the_sites": 0.1, "from_the_lattice": -1.0}}, "relaxation_volume_at_the_reference_from_the_cell's_pressure_r2SCAN_ang3": -27.0, "clean_fault_r2SCAN": {"energy_mJ_per_m2": 22.9, "expansion_along_the_normal_ang": 0.022, "volume_for_each_site_ang3": 20.5}, "perfect_crystal_r2SCAN": {"space_group": "F-43m (216)", "unstrained_cell_to_which_the_indices_refer": {"a_ang": 5.472, "b_ang": 5.472, "c_ang": 5.472, "alpha": 90.0, "beta": 90.0, "gamma": 90.0}, "bulk_modulus_at_fixed_shape_and_sites_GPa": 91, "unstrained_gap_on_its_own_denser_mesh_eV": 1.92}, "structures_r2SCAN": {"about": "The atoms are those nearest the guest, in Å from it, with z along the fault's normal.", "cell_ang": [[11.608, -6.702, 0.0], [0.0, 13.404, 0.0], [0.0, 0.0, 25.297]], "at_a_height_of_-0.4_ang": ["N 0.000 0.000 0.000", "Al 0.000 0.000 -2.008", "Al 1.644 0.949 0.667", "Al 0.001 -1.898 0.667", "Al -1.644 0.949 0.667", "P 1.879 1.084 -3.072", "P -0.001 -2.169 -3.071", "P -1.879 1.084 -3.072", "P -1.880 1.086 3.074", "P 1.881 1.086 3.073", "P -1.885 -3.258 0.001", "P 0.001 -2.171 3.074", "P 1.880 3.263 0.001", "P 1.887 -3.258 0.001", "P -3.765 -0.004 0.001", "P -1.878 3.263 0.001", "P 3.766 -0.004 0.001", "Al 0.001 0.000 3.992"], "at_the_reference": ["N 0.000 0.000 0.000", "Al 0.000 0.000 -2.008", "Al -1.645 -0.949 0.668", "Al -0.001 1.899 0.668", "Al 1.644 -0.949 0.669", "P 0.000 -2.166 -3.066", "P -1.876 1.083 -3.065", "P 1.876 1.084 -3.065", "P 1.881 -1.086 3.062", "P -1.884 -1.086 3.061", "P -0.002 2.174 3.061", "P 1.884 -3.260 0.005", "P 3.766 -0.001 0.005", "P 1.880 3.264 0.004", "P -1.886 -3.261 0.004", "P -3.767 -0.001 0.005", "P -1.883 3.263 0.005"]}, "run_times": ["r²SCAN relaxation of the perfect crystal, in VASP (2 atoms): 87 s on 16 vCPUs (Intel Xeon).", "r²SCAN relaxation of a fault, with single points of it and of the perfect crystal, in VASP (16 atoms): 332 s on 32 vCPUs (AMD EPYC).", "a search of a guest's sites and forms on the learned potential PET-MAD (192 atoms): 67 s on 16 vCPUs (Intel Xeon).", "r²SCAN runs of the wide cell without a guest, in VASP, 2 runs (192 atoms): 640 to 2,170 s each on 32 vCPUs (AMD EPYC, Intel Xeon).", "r²SCAN relaxation and single point of a guest at one site, in VASP, 6 runs (192 atoms): 2,860 to 6,033 s each on 32 vCPUs (AMD EPYC, Intel Xeon).", "HSE06 single points on r²SCAN's structures, in VASP, 3 runs (192 atoms): 2,614 to 3,630 s each on 32 vCPUs (AMD EPYC).", "PBEsol search for the perfect crystal's volume, in VASP (2 atoms): 7 s on 16 vCPUs (Intel Xeon).", "PBEsol single points on r²SCAN's structures, in VASP, 3 runs (192 atoms): 588 to 638 s each on 32 vCPUs (AMD EPYC, Intel Xeon)."]}